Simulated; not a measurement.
{"subject": "Diffusion of Si along the Σ3 (112)[1-10] symmetric tilt boundary of Cu (fcc)", "series": ["Solutes and the host's own atoms diffusing along the Σ3 (112)[1-10] symmetric tilt boundary of Cu (fcc), in which the moving element changes", "Diffusion of Si along grain boundaries of Cu (fcc), in which the boundary changes", "Diffusion of Si along the Σ3 (112)[1-10] symmetric tilt boundary of metals, in which the host changes"], "method": "Plane-wave PAW r²SCAN, at a cutoff of 450 eV, with no spin–orbit coupling, zero-point energy, tunnelling or entropy. The periodic cell has 232 sites and one defect, 8.0 Å from its images. Its size is fixed, as are the atoms at its second boundary, 21.3 Å away. The perfect crystal's cell has 108 sites, and meshes that are about as dense. A learned potential proposed the defect's forms and the hops between them, some of several atoms at once, within about 4.5 Å of the boundary. An optimiser of ours then relaxed on r²SCAN's forces the forms that might be lowest, and the forms and saddles of the lowest routes, aiming at 0.03 eV/Å, on 6 k-points and with a Gaussian smearing of 0.25 eV. Those runs had no spin. It passed by those of the host's hops that the potential, corrected by the case's DFT results, put about 0.3 eV or more under their route's top. Hops in which atoms pass from site to site in a ring round the cell were left out. Each relaxed hop was traced from end to end, in steps that move no atom by more than about 1 Å, so a short one may have no points but its ends and its top. No frequencies were calculated. Each energy is a single point on 21 k-points, with a search for lower electronic states, extrapolated from a smearing of 0.15 eV. There the program solves a few k-points and interpolates to the rest, and the search's trials take a coarser mesh. The other methods are such single points on r²SCAN's deciding structures, on 21 k-points, scaled to their own volume of Cu: PBEsol (360 eV, lengths × 0.9964) and RPBE (360 eV, lengths × 1.0269). Lengths, charges and moments are r²SCAN's. A route is a chain of hops that carries Si on without end, at least partly along the named direction, and its migration barrier is its highest point over that defect's lowest form. A guest and its vacancy or extra atom travel together, within about half the cell's width, so routes on which they part are left out. Each activation energy counts from the lowest state in its own cell, so where the boundary binds the mover it can have a higher one than the crystal and still carry more. An activation energy adds the cost of forming that defect from the lowest state of Si in the same cell, with the host's atoms taken from or given to the perfect crystal.", "known_errors": "In random cases without a gap, a second search, twice as hard and on another potential, changed the easiest direction's value by 0.03 eV on average (2% of the mean value), and by over 0.1 eV in 4 of 32, and the other direction's by 0.02 eV on average (1% of the mean value), and by over 0.1 eV in 3 of 32. In tests, mostly of metals' grain boundaries, a new search in a cell of about twice the area changed the easiest direction's value by 0.15 eV on average (8% of the mean value), and by over 0.1 eV in 7 of 12, and the other direction's by 0.13 eV on average (6% of the mean value), and by over 0.1 eV in 3 of 11. One ordered boundary or interface at 0 K isn't a real one, which is more disordered and has many routes.", "lab_check": "This sort missed its lab check, of activation energies in metals. Differences between guests in one metal were off by 0.41 eV, or 148% of their measured size. Differences between metals' self-diffusion were off by 0.50 eV, or 54% of their measured size. Most guests' measurements are of the triple product, which includes segregation, and were compared with the route's top over the guest in the perfect crystal. The median of three of our higher-energy boundaries stood for a polycrystal. Each was taken in its easiest direction, though a real polycrystal needs the harder ones too.", "clean_boundary": {"method": "r²SCAN", "crystal": "fcc", "sigma": 3, "disorientation_deg": 60.0, "energy_J_m2": 0.657, "excess_volume_A": 0.1, "work_of_separation_J_m2": 2.94, "roomiest_hole_radius_A": 1.91, "roomiest_hole_radius_in_the_bulk_A": 1.79, "repeat_in_coincidence_cells": 1, "found_by": "A search of 1,000 trials on interatomic potentials, ranked by the learned PET-MAD, varied the grains' slide, the boundary's number of atoms and its repeat, at the crystal's composition. r²SCAN relaxed the lowest candidates, and this is the lowest of those that ended soundly, or the simplest that ties with it."}, "doubts": ["Some of these results are doubtful; see the notes after them."], "in_the_perfect_crystal": [{"defect": "Si on a site", "searched": {"PET-MAD": {"starts": 5, "forms": 1}, "r²SCAN": {"forms": 1}}, "forms": [{"form": "A", "Si": {"neighbours_A": {"Cu": [2.52, 2.52, 2.52, 2.52, 2.52, 2.52, 2.52, 2.52, 2.52, 2.52, 2.52, 2.52]}, "next_atom_beyond_those_A": 3.6, "Voronoi_volume_A3": 11.3, "from_the_nearest_Cu_site_A": 0.0, "Bader_charge_e": 0.1}, "over_the_lowest_form_eV": {"r²SCAN": 0.0}}], "lowest_form_over_the_lowest_state_of_Si_here_eV": {"r²SCAN": 0.0, "PBEsol": 0.0, "RPBE": 0.0}}, {"defect": "Si in place of Cu, with one Cu vacancy", "searched": {"PET-MAD": {"starts": 20, "forms": 6, "paths": 10}, "r²SCAN": {"forms": 3, "paths": 2}}, "forms": [{"form": "A", "Si": {"neighbours_A": {"Cu": [2.48, 2.48, 2.48, 2.48, 2.51, 2.52, 2.52, 2.52, 2.52, 2.52, 2.53]}, "next_atom_beyond_those_A": 3.58, "Voronoi_volume_A3": 11.9, "from_the_nearest_Cu_site_A": 0.01, "Bader_charge_e": 0.11}, "emptiest_Cu_site_before_it_was_emptied": {"neighbours_A": {"Cu": [2.53, 2.53, 2.53, 2.53, 2.53, 2.53, 2.53, 2.53, 2.53, 2.53, 2.53, 2.53]}, "next_atom_beyond_those_A": 3.58, "Voronoi_volume_A3": 11.4}, "nearest_atom_to_that_site_now_A": 2.47, "Si_to_that_A": 2.52, "over_the_lowest_form_eV": {"r²SCAN": 0.0}}, {"form": "B", "Si": {"neighbours_A": {"Cu": [2.5, 2.5, 2.5, 2.5, 2.51, 2.51, 2.52, 2.52, 2.53, 2.53, 2.53, 2.53]}, "next_atom_beyond_those_A": 3.6, "Voronoi_volume_A3": 11.3, "from_the_nearest_Cu_site_A": 0.03, "Bader_charge_e": 0.09}, "emptiest_Cu_site_before_it_was_emptied": {"neighbours_A": {"Cu": [2.53, 2.53, 2.53, 2.53, 2.53, 2.53, 2.53, 2.53, 2.53, 2.53, 2.53, 2.53]}, "next_atom_beyond_those_A": 3.58, "Voronoi_volume_A3": 11.4}, "nearest_atom_to_that_site_now_A": 2.49, "Si_to_that_A": 3.54, "over_the_lowest_form_eV": {"r²SCAN": 0.04}}], "lowest_form_over_the_lowest_state_of_Si_here_eV": {"r²SCAN": 1.04, "PBEsol": 1.14, "RPBE": 0.91}, "main_hops": [{"hop": 1, "between_forms": ["A", "A"], "atoms_that_move_A": [["Cu", 2.42]], "Cu_at_the_top": {"neighbours_A": {"Si": [2.29], "Cu": [2.33, 2.35, 2.36, 2.67, 2.67, 2.76, 2.76]}, "next_atom_beyond_those_A": 3.26, "Voronoi_volume_A3": 14.3, "Bader_charge_e": 0.02}, "top_over_its_two_ends_eV": {"r²SCAN": [0.69, 0.69]}, "top_over_the_lowest_form_eV": {"r²SCAN": 0.69}}, {"hop": 2, "between_forms": ["A", "A"], "atoms_that_move_A": [["Si", 2.52]], "Si_at_the_top": {"neighbours_A": {"Cu": [2.28, 2.29, 2.29, 2.29, 2.72, 2.72, 2.72, 2.73]}, "next_atom_beyond_those_A": 3.33, "Voronoi_volume_A3": 14.1, "Bader_charge_e": 0.31}, "top_over_its_two_ends_eV": {"r²SCAN": [0.77, 0.77]}, "top_over_the_lowest_form_eV": {"r²SCAN": 0.77}}], "lowest_route_in_any_direction": {"hops_in_a_repeat": 4, "repeat_A": 2.53, "highest_hop": 2, "migration_barrier_eV": {"r²SCAN": 0.77, "PBEsol": 0.73, "RPBE": 0.65}}}, {"defect": "Si as an interstitial, or on a site beside an interstitial Cu atom", "not_calculated": "The learned potential put this defect's forms, and any routes that it found, over 1 eV above another's."}], "at_the_boundary": [{"defect": "Si on a site", "searched": {"PET-MAD": {"starts": 28, "forms": 12}, "r²SCAN": {"forms": 5}}, "forms": [{"form": "A", "Si": {"height_A": 0.89, "neighbours_A": {"Cu": [2.4, 2.4, 2.42, 2.42, 2.43, 2.44, 2.46, 2.46, 2.48, 2.54, 2.54]}, "next_atom_beyond_those_A": 3.06, "Voronoi_volume_A3": 10.8, "from_the_nearest_Cu_site_A": 0.06, "Bader_charge_e": 0.16}, "over_the_lowest_form_eV": {"r²SCAN": 0.0}}, {"form": "B", "Si": {"height_A": 2.98, "neighbours_A": {"Cu": [2.4, 2.4, 2.41, 2.41, 2.44, 2.44, 2.44, 2.48, 2.48, 2.54, 2.54]}, "next_atom_beyond_those_A": 3.3, "Voronoi_volume_A3": 10.8, "from_the_nearest_Cu_site_A": 0.03, "Bader_charge_e": 0.17}, "over_the_lowest_form_eV": {"r²SCAN": 0.05}}], "lowest_form_over_the_lowest_state_of_Si_here_eV": {"r²SCAN": 0.0, "PBEsol": 0.0, "RPBE": 0.0}}, {"defect": "Si in place of Cu, with one Cu vacancy", "searched": {"PET-MAD": {"starts": 272, "forms": 242, "paths": 290}, "r²SCAN": {"forms": 17, "paths": 14, "further_tops_looked_at": 3}}, "forms": [{"form": "A", "Si": {"height_A": 0.84, "neighbours_A": {"Cu": [2.34, 2.36, 2.37, 2.38, 2.41, 2.42, 2.44, 2.45, 2.47, 2.47]}, "next_atom_beyond_those_A": 3.18, "Voronoi_volume_A3": 10.8, "from_the_nearest_Cu_site_A": 0.18, "Bader_charge_e": 0.18}, "emptiest_Cu_site_before_it_was_emptied": {"height_A": 0.92, "neighbours_A": {"Cu": [2.42, 2.42, 2.45, 2.45, 2.45, 2.45, 2.49, 2.49, 2.52, 2.53, 2.53, 2.93]}, "next_atom_beyond_those_A": 3.57, "Voronoi_volume_A3": 11.0}, "nearest_atom_to_that_site_now_A": 2.2, "Si_to_that_A": 2.58, "over_the_lowest_form_eV": {"r²SCAN": 0.0}}, {"form": "B", "Si": {"height_A": 2.98, "neighbours_A": {"Cu": [2.35, 2.35, 2.38, 2.38, 2.41, 2.44, 2.44, 2.44, 2.45, 2.48]}, "next_atom_beyond_those_A": 3.26, "Voronoi_volume_A3": 10.8, "from_the_nearest_Cu_site_A": 0.07, "Bader_charge_e": 0.19}, "emptiest_Cu_site_before_it_was_emptied": {"height_A": 2.96, "neighbours_A": {"Cu": [2.42, 2.42, 2.43, 2.43, 2.46, 2.46, 2.48, 2.5, 2.5, 2.53, 2.53]}, "next_atom_beyond_those_A": 3.19, "Voronoi_volume_A3": 11.0}, "nearest_atom_to_that_site_now_A": 2.27, "Si_to_that_A": 2.57, "over_the_lowest_form_eV": {"r²SCAN": 0.03}}, {"form": "C", "Si": {"height_A": 1.0, "neighbours_A": {"Cu": [2.35, 2.42, 2.43, 2.43, 2.45, 2.45, 2.48, 2.49, 2.51, 2.57, 2.77]}, "next_atom_beyond_those_A": 3.56, "Voronoi_volume_A3": 11.6, "from_the_nearest_Cu_site_A": 0.09, "Bader_charge_e": 0.15}, "emptiest_Cu_site_before_it_was_emptied": {"height_A": 2.96, "neighbours_A": {"Cu": [2.42, 2.42, 2.43, 2.43, 2.46, 2.46, 2.48, 2.5, 2.5, 2.53, 2.53]}, "next_atom_beyond_those_A": 3.19, "Voronoi_volume_A3": 11.0}, "nearest_atom_to_that_site_now_A": 2.25, "Si_to_that_A": 2.35, "over_the_lowest_form_eV": {"r²SCAN": 0.06}}, {"form": "D", "Si": {"height_A": 0.92, "neighbours_A": {"Cu": [2.38, 2.39, 2.4, 2.41, 2.43, 2.46, 2.46, 2.51, 2.53, 2.57, 2.94]}, "next_atom_beyond_those_A": 3.6, "Voronoi_volume_A3": 11.8, "from_the_nearest_Cu_site_A": 0.04, "Bader_charge_e": 0.16}, "emptiest_Cu_site_before_it_was_emptied": {"height_A": 0.87, "neighbours_A": {"Cu": [2.44, 2.45, 2.45, 2.5, 2.5, 2.53, 2.53, 2.56, 2.71, 2.71, 2.79, 2.79]}, "next_atom_beyond_those_A": 3.19, "Voronoi_volume_A3": 12.0}, "nearest_atom_to_that_site_now_A": 2.33, "Si_to_that_A": 2.42, "over_the_lowest_form_eV": {"r²SCAN": 0.29}}, {"form": "E", "Si": {"height_A": 0.12, "neighbours_A": {"Cu": [2.37, 2.4, 2.42, 2.48, 2.48, 2.5, 2.51, 2.51, 2.51, 2.56]}, "next_atom_beyond_those_A": 3.44, "Voronoi_volume_A3": 12.2, "from_the_nearest_Cu_site_A": 0.04, "Bader_charge_e": 0.17}, "emptiest_Cu_site_before_it_was_emptied": {"height_A": 0.14, "neighbours_A": {"Cu": [2.41, 2.44, 2.49, 2.49, 2.53, 2.53, 2.54, 2.54, 2.55, 2.55, 2.56]}, "next_atom_beyond_those_A": 3.46, "Voronoi_volume_A3": 11.7}, "nearest_atom_to_that_site_now_A": 2.26, "Si_to_that_A": 2.55, "over_the_lowest_form_eV": {"r²SCAN": 0.3}}, {"form": "F", "Si": {"height_A": 1.05, "neighbours_A": {"Cu": [2.38, 2.42, 2.47, 2.49, 2.49, 2.5, 2.55, 2.59, 2.62, 2.91, 2.97, 3.0]}, "next_atom_beyond_those_A": 3.61, "Voronoi_volume_A3": 12.5, "from_the_nearest_Cu_site_A": 0.23, "Bader_charge_e": 0.11}, "emptiest_Cu_site_before_it_was_emptied": {"height_A": 0.92, "neighbours_A": {"Cu": [2.42, 2.42, 2.45, 2.45, 2.45, 2.45, 2.49, 2.49, 2.52, 2.53, 2.53, 2.93]}, "next_atom_beyond_those_A": 3.57, "Voronoi_volume_A3": 11.0}, "nearest_atom_to_that_site_now_A": 2.23, "Si_to_that_A": 2.34, "over_the_lowest_form_eV": {"r²SCAN": 0.31}}, {"form": "G", "Si": {"height_A": 0.09, "neighbours_A": {"Cu": [2.4, 2.45, 2.47, 2.48, 2.48, 2.48, 2.48, 2.49, 2.52, 2.56, 2.69]}, "next_atom_beyond_those_A": 3.48, "Voronoi_volume_A3": 11.6, "from_the_nearest_Cu_site_A": 0.21, "Bader_charge_e": 0.15}, "emptiest_Cu_site_before_it_was_emptied": {"height_A": 0.92, "neighbours_A": {"Cu": [2.42, 2.42, 2.45, 2.45, 2.45, 2.45, 2.49, 2.49, 2.52, 2.53, 2.53, 2.93]}, "next_atom_beyond_those_A": 3.57, "Voronoi_volume_A3": 11.0}, "nearest_atom_to_that_site_now_A": 2.24, "Si_to_that_A": 4.43, "over_the_lowest_form_eV": {"r²SCAN": 0.31}}, {"form": "H", "Si": {"height_A": 0.14, "neighbours_A": {"Cu": [2.37, 2.41, 2.45, 2.49, 2.5, 2.5, 2.52, 2.53, 2.53, 2.54, 2.55]}, "next_atom_beyond_those_A": 3.48, "Voronoi_volume_A3": 11.4, "from_the_nearest_Cu_site_A": 0.05, "Bader_charge_e": 0.14}, "emptiest_Cu_site_before_it_was_emptied": {"height_A": 2.53, "neighbours_A": {"Cu": [2.41, 2.46, 2.48, 2.5, 2.5, 2.53, 2.53, 2.53, 2.53, 2.58, 2.58]}, "next_atom_beyond_those_A": 3.49, "Voronoi_volume_A3": 11.7}, "nearest_atom_to_that_site_now_A": 2.24, "Si_to_that_A": 3.47, "over_the_lowest_form_eV": {"r²SCAN": 0.37}}, {"form": "I", "Si": {"height_A": 0.2, "neighbours_A": {"Cu": [2.42, 2.46, 2.46, 2.48, 2.48, 2.49, 2.53, 2.53, 2.56, 2.56]}, "next_atom_beyond_those_A": 3.45, "Voronoi_volume_A3": 12.7, "from_the_nearest_Cu_site_A": 0.09, "Bader_charge_e": 0.13}, "emptiest_Cu_site_before_it_was_emptied": {"height_A": 2.53, "neighbours_A": {"Cu": [2.41, 2.46, 2.48, 2.5, 2.5, 2.53, 2.53, 2.53, 2.53, 2.58, 2.58]}, "next_atom_beyond_those_A": 3.49, "Voronoi_volume_A3": 11.7}, "nearest_atom_to_that_site_now_A": 2.32, "Si_to_that_A": 2.36, "over_the_lowest_form_eV": {"r²SCAN": 0.42}}, {"form": "J", "Si": {"height_A": 0.09, "neighbours_A": {"Cu": [2.41, 2.45, 2.45, 2.51, 2.51, 2.51, 2.52, 2.52, 2.52, 2.61]}, "next_atom_beyond_those_A": 3.44, "Voronoi_volume_A3": 12.9, "from_the_nearest_Cu_site_A": 0.06, "Bader_charge_e": 0.14}, "emptiest_Cu_site_before_it_was_emptied": {"height_A": 0.87, "neighbours_A": {"Cu": [2.44, 2.45, 2.45, 2.5, 2.5, 2.53, 2.53, 2.56, 2.71, 2.71, 2.79, 2.79]}, "next_atom_beyond_those_A": 3.19, "Voronoi_volume_A3": 12.0}, "nearest_atom_to_that_site_now_A": 2.35, "Si_to_that_A": 2.39, "over_the_lowest_form_eV": {"r²SCAN": 0.44}}], "lowest_form_over_the_lowest_state_of_Si_here_eV": {"r²SCAN": 0.67, "PBEsol": 0.74, "RPBE": 0.56}, "main_hops": [{"hop": 1, "between_forms": ["E", "E"], "atoms_that_move_A": [["Si", 2.57]], "Si_at_the_top": {"height_A": 0.29, "neighbours_A": {"Cu": [2.32, 2.33, 2.37, 2.38, 2.47, 2.53, 2.63, 2.8]}, "next_atom_beyond_those_A": 2.93, "Voronoi_volume_A3": 13.4, "Bader_charge_e": 0.21}, "top_over_its_two_ends_eV": {"r²SCAN": [0.26, 0.26]}, "top_over_the_lowest_form_eV": {"r²SCAN": 0.57}}, {"hop": 2, "between_forms": ["E", "H"], "atoms_that_move_A": [["Cu", 2.09]], "Cu_at_the_top": {"height_A": 1.27, "neighbours_A": {"Cu": [2.37, 2.45, 2.48, 2.66, 2.73, 2.73, 2.74, 2.75], "Si": [2.84]}, "next_atom_beyond_those_A": 3.08, "Voronoi_volume_A3": 14.8, "Bader_charge_e": 0.15}, "top_over_its_two_ends_eV": {"r²SCAN": [0.3, 0.23]}, "top_over_the_lowest_form_eV": {"r²SCAN": 0.6}}, {"hop": 3, "between_forms": ["H", "I"], "atoms_that_move_A": [["Cu", 2.5]], "Cu_at_the_top": {"height_A": 2.35, "neighbours_A": {"Cu": [2.39, 2.4, 2.42, 2.43, 2.51, 2.55, 2.64, 2.85], "Si": [2.62]}, "next_atom_beyond_those_A": 3.13, "Voronoi_volume_A3": 13.6, "Bader_charge_e": 0.06}, "top_over_its_two_ends_eV": {"r²SCAN": [0.24, 0.19]}, "top_over_the_lowest_form_eV": {"r²SCAN": 0.61}}, {"hop": 4, "between_forms": ["one that isn't listed", "one that isn't listed"], "atoms_that_move_A": [["Si", 2.47]], "Si_at_the_top": {"height_A": 0.34, "neighbours_A": {"Cu": [2.27, 2.28, 2.29, 2.29]}, "next_atom_beyond_those_A": 2.53, "Voronoi_volume_A3": 13.3, "Bader_charge_e": 0.31}, "top_over_the_lowest_form_eV": {"r²SCAN": 0.83}}, {"hop": 5, "between_forms": ["F", "D"], "atoms_that_move_A": [["Si", 2.3]], "Si_at_the_top": {"height_A": 1.13, "neighbours_A": {"Cu": [2.24, 2.31, 2.38, 2.38, 2.43]}, "next_atom_beyond_those_A": 2.77, "Voronoi_volume_A3": 14.0, "Bader_charge_e": 0.27}, "top_over_its_two_ends_eV": {"r²SCAN": [0.55, 0.56]}, "top_over_the_lowest_form_eV": {"r²SCAN": 0.86}}, {"hop": 6, "between_forms": ["one that isn't listed", "G"], "atoms_that_move_A": [["Cu", 2.13]], "Cu_at_the_top": {"height_A": 1.08, "neighbours_A": {"Cu": [2.32, 2.4, 2.42, 2.42, 2.5, 2.68, 2.74, 2.91]}, "next_atom_beyond_those_A": 3.06, "Voronoi_volume_A3": 14.4, "Bader_charge_e": 0.08}, "top_over_the_lowest_form_eV": {"r²SCAN": 0.87}}, {"hop": 7, "between_forms": ["G", "J"], "atoms_that_move_A": [["Cu", 2.17]], "Cu_at_the_top": {"height_A": 1.07, "neighbours_A": {"Cu": [2.31, 2.39, 2.43, 2.43, 2.5, 2.67, 2.77, 2.87]}, "next_atom_beyond_those_A": 3.05, "Voronoi_volume_A3": 14.4, "Bader_charge_e": 0.08}, "top_over_its_two_ends_eV": {"r²SCAN": [0.59, 0.47]}, "top_over_the_lowest_form_eV": {"r²SCAN": 0.9}}], "lowest_route_along_[1-10]": {"hops_in_a_repeat": 5, "repeat_A": {"[1-10]": 2.53, "[11-1]": 0.0}, "highest_hop": 3, "migration_barrier_eV": {"r²SCAN": 0.61, "PBEsol": 0.6, "RPBE": 0.56}}, "lowest_route_along_[11-1]": {"hops_in_a_repeat": 12, "repeat_A": {"[1-10]": 0.0, "[11-1]": 6.19}, "highest_hop": 7, "migration_barrier_eV": {"r²SCAN": 0.9, "PBEsol": 0.88, "RPBE": 0.81}}}, {"defect": "Si as an interstitial, or on a site beside an interstitial Cu atom", "searched": {"PET-MAD": {"starts": 186, "forms": 46, "paths": 600}, "r²SCAN": {"forms": 9, "paths": 11, "further_tops_looked_at": 6}}, "forms": [{"form": "A", "Si": {"height_A": 2.25, "neighbours_A": {"Cu": [2.17, 2.21, 2.22, 2.35, 2.37, 2.37, 2.39, 2.44]}, "next_atom_beyond_those_A": 2.75, "Voronoi_volume_A3": 10.3, "from_the_nearest_Cu_site_A": 1.45, "Bader_charge_e": 0.4}, "host_atoms_well_off_their_sites": 8, "over_the_lowest_form_eV": {"r²SCAN": 0.0}}, {"form": "B", "Si": {"height_A": 1.12, "neighbours_A": {"Cu": [2.17, 2.21, 2.22, 2.35, 2.37, 2.37, 2.38, 2.45]}, "next_atom_beyond_those_A": 2.73, "Voronoi_volume_A3": 10.3, "from_the_nearest_Cu_site_A": 1.83, "Bader_charge_e": 0.4}, "over_the_lowest_form_eV": {"r²SCAN": 0.02}}, {"form": "C", "Si": {"height_A": 1.04, "neighbours_A": {"Cu": [2.16, 2.31, 2.31, 2.34, 2.35, 2.5, 2.52, 2.52]}, "next_atom_beyond_those_A": 2.78, "Voronoi_volume_A3": 10.9, "from_the_nearest_Cu_site_A": 0.32, "Bader_charge_e": 0.37}, "Cu_atom_farthest_off_a_site": {"height_A": 1.0, "neighbours_A": {"Si": [2.16], "Cu": [2.27, 2.28, 2.4, 2.4, 2.42, 2.42, 2.48]}, "next_atom_beyond_those_A": 2.88, "Voronoi_volume_A3": 10.7, "from_the_nearest_Cu_site_A": 1.74}, "Si_to_that_A": 2.16, "host_atoms_well_off_their_sites": 5, "over_the_lowest_form_eV": {"r²SCAN": 0.16}}, {"form": "D", "Si": {"height_A": 1.78, "neighbours_A": {"Cu": [2.18, 2.25, 2.38, 2.38, 2.4, 2.4, 2.45, 2.54, 2.54]}, "next_atom_beyond_those_A": 2.88, "Voronoi_volume_A3": 10.9, "from_the_nearest_Cu_site_A": 1.01, "Bader_charge_e": 0.35}, "Cu_atom_farthest_off_a_site": {"height_A": 0.05, "neighbours_A": {"Si": [2.18], "Cu": [2.23, 2.33, 2.34, 2.37, 2.49, 2.52, 2.55, 2.67, 2.68]}, "next_atom_beyond_those_A": 3.3, "Voronoi_volume_A3": 10.9, "from_the_nearest_Cu_site_A": 1.26}, "Si_to_that_A": 2.18, "host_atoms_well_off_their_sites": 1, "over_the_lowest_form_eV": {"r²SCAN": 0.2}}, {"form": "E", "Si": {"height_A": 0.02, "neighbours_A": {"Cu": [2.4, 2.42, 2.42, 2.43, 2.44, 2.48, 2.49, 2.53, 2.55, 2.57, 2.87]}, "next_atom_beyond_those_A": 3.52, "Voronoi_volume_A3": 11.6, "from_the_nearest_Cu_site_A": 0.74, "Bader_charge_e": 0.13}, "Cu_atom_farthest_off_a_site": {"height_A": 1.09, "neighbours_A": {"Cu": [2.21, 2.22, 2.3, 2.35, 2.38, 2.45, 2.47, 2.48, 2.71, 2.78]}, "next_atom_beyond_those_A": 3.36, "Voronoi_volume_A3": 10.7, "from_the_nearest_Cu_site_A": 1.62}, "Si_to_that_A": 3.99, "host_atoms_well_off_their_sites": 5, "over_the_lowest_form_eV": {"r²SCAN": 0.24}}, {"form": "F", "Si": {"height_A": 0.21, "neighbours_A": {"Cu": [2.3, 2.34, 2.4, 2.42, 2.44, 2.47, 2.6, 2.65, 2.65, 2.66]}, "next_atom_beyond_those_A": 2.98, "Voronoi_volume_A3": 11.9, "from_the_nearest_Cu_site_A": 0.16, "Bader_charge_e": 0.23}, "Cu_atom_farthest_off_a_site": {"height_A": 0.09, "neighbours_A": {"Cu": [2.21, 2.23, 2.34, 2.38, 2.46, 2.52, 2.57, 2.61, 2.69], "Si": [2.3]}, "next_atom_beyond_those_A": 3.38, "Voronoi_volume_A3": 10.7, "from_the_nearest_Cu_site_A": 1.3}, "Si_to_that_A": 2.3, "host_atoms_well_off_their_sites": 2, "over_the_lowest_form_eV": {"r²SCAN": 0.31}}], "lowest_form_over_the_lowest_state_of_Si_here_eV": {"r²SCAN": 1.04, "PBEsol": 1.1, "RPBE": 0.86}, "main_hops": [{"hop": 1, "between_forms": ["B", "B"], "atoms_that_move_A": [["Si", 2.53]], "Si_at_the_top": {"height_A": 0.99, "neighbours_A": {"Cu": [2.13, 2.19, 2.28, 2.3, 2.33, 2.51, 2.54]}, "next_atom_beyond_those_A": 2.79, "Voronoi_volume_A3": 11.0, "Bader_charge_e": 0.5}, "top_over_its_two_ends_eV": {"r²SCAN": [0.48, 0.48]}, "top_over_the_lowest_form_eV": {"r²SCAN": 0.51}}, {"hop": 2, "between_forms": ["one that isn't listed", "D"], "atoms_that_move_A": [["Si", 2.14], ["Cu", 1.81]], "Si_at_the_top": {"height_A": 0.58, "neighbours_A": {"Cu": [2.27, 2.29, 2.33, 2.34, 2.37, 2.45, 2.56, 2.77, 2.85]}, "next_atom_beyond_those_A": 2.87, "Voronoi_volume_A3": 11.8, "Bader_charge_e": 0.29}, "top_over_the_lowest_form_eV": {"r²SCAN": 0.63}}, {"hop": 3, "between_forms": ["E", "one that isn't listed"], "atoms_that_move_A": [["Cu", 2.07], ["Cu", 1.58], ["Cu", 1.37]], "Cu_at_the_top": {"height_A": 2.78, "neighbours_A": {"Cu": [2.26, 2.28, 2.29, 2.33, 2.42, 2.47, 2.55]}, "next_atom_beyond_those_A": 2.88, "Voronoi_volume_A3": 12.0, "Bader_charge_e": -0.01}, "top_over_the_lowest_form_eV": {"r²SCAN": 0.64}}, {"hop": 4, "between_forms": ["C", "D"], "atoms_that_move_A": [["Si", 2.4], ["Cu", 2.0], ["Cu", 1.74]], "Si_at_the_top": {"height_A": 1.46, "neighbours_A": {"Cu": [2.28, 2.28, 2.28, 2.32, 2.38, 2.39, 2.65, 2.67, 2.67]}, "next_atom_beyond_those_A": 3.05, "Voronoi_volume_A3": 11.5, "Bader_charge_e": 0.32}, "top_over_its_two_ends_eV": {"r²SCAN": [0.49, 0.45]}, "top_over_the_lowest_form_eV": {"r²SCAN": 0.65}}, {"hop": 5, "between_forms": ["E", "F"], "atoms_that_move_A": [["Cu", 2.0], ["Cu", 1.77]], "Cu_at_the_top": {"height_A": 0.02, "neighbours_A": {"Cu": [2.21, 2.28, 2.28, 2.4, 2.46, 2.47, 2.63], "Si": [2.33]}, "next_atom_beyond_those_A": 2.83, "Voronoi_volume_A3": 11.3, "Bader_charge_e": -0.1}, "top_over_its_two_ends_eV": {"r²SCAN": [0.45, 0.37]}, "top_over_the_lowest_form_eV": {"r²SCAN": 0.68}}], "lowest_route_along_[1-10]": {"hops_in_a_repeat": 1, "repeat_A": {"[1-10]": 2.53, "[11-1]": 0.0}, "highest_hop": 1, "migration_barrier_eV": {"r²SCAN": 0.51, "PBEsol": 0.48, "RPBE": 0.44}}, "lowest_route_along_[11-1]": {"highest_hop": 5, "migration_barrier_eV": {"r²SCAN": 0.68, "PBEsol": 0.7, "RPBE": 0.67}}}], "result": {"in the perfect crystal": {"carried_in_r²SCAN_by": "Si in place of Cu, with one Cu vacancy", "activation_energy_eV": {"r²SCAN": 1.82, "PBEsol": 1.87, "RPBE": 1.56}}, "along [1-10]": {"carried_in_r²SCAN_by": "Si in place of Cu, with one Cu vacancy", "activation_energy_eV": {"r²SCAN": 1.28, "PBEsol": 1.34, "RPBE": 1.12}}, "along [11-1]": {"carried_in_r²SCAN_by": "Si in place of Cu, with one Cu vacancy", "activation_energy_eV": {"r²SCAN": 1.57, "PBEsol": 1.62, "RPBE": 1.38}}, "segregation_energy_eV_negative_if_bound": {"r²SCAN": -0.16, "PBEsol": -0.15, "RPBE": -0.16}, "easiest_top_over_the_lowest_state_in_the_perfect_crystal_eV": {"r²SCAN": 1.12, "PBEsol": 1.2, "RPBE": 0.97}, "easiest_direction_less_the_perfect_crystal_eV": {"r²SCAN": -0.54, "PBEsol": -0.52, "RPBE": -0.44}, "agreement": "The methods agree on the sign. In r²SCAN, PBEsol and RPBE the activation energy is lower along the boundary. They span 0.10 eV, or 19% of the largest.", "with_the_segregation_energy_counted": {"about": "That difference plus the segregation energy is the change in the activation energy of the flux of Si, while it's dilute and in equilibrium with the perfect crystal. A strongly bound one soon fills its sites, and then gains less.", "easiest_direction_less_the_perfect_crystal_eV": {"r²SCAN": -0.69, "PBEsol": -0.67, "RPBE": -0.59}, "agreement": "The methods agree on the sign. In r²SCAN, PBEsol and RPBE that flux has a lower activation energy along the boundary. They span 0.10 eV, or 14% of the largest."}, "log10_rates": {"about": "The common logarithm of (kT/h) exp(−E/kT), per second, with that activation energy as E. The prefactor is assumed, and entropies and correlation are left out, so it may be off by a few powers of ten.", "at_100_C": {"easiest direction": {"r²SCAN": -4.4, "PBEsol": -5.2, "RPBE": -2.2, "spread": 3.0}, "perfect crystal": {"r²SCAN": -11.7, "PBEsol": -12.4, "RPBE": -8.2, "spread": 4.2}}, "at_400_C": {"easiest direction": {"r²SCAN": 3.6, "PBEsol": 3.1, "RPBE": 4.8, "spread": 1.7}, "perfect crystal": {"r²SCAN": -0.5, "PBEsol": -0.9, "RPBE": 1.5, "spread": 2.4}}}}, "structures": {"of": "Si in place of Cu, with one Cu vacancy, at the boundary, relaxed in r²SCAN", "cell_A": [[5.0567, 6.1932, 0.0], [-5.0567, 6.1932, 0.0], [0.0, 0.0, 42.5377]], "boundary_at_z_A": 21.27, "symbols": "Cu Cu Cu Cu Cu Cu Cu Cu Cu Cu Cu Cu Cu Cu Cu Cu Cu Cu Cu Cu Cu Cu Cu Cu Cu Cu Cu Cu Cu Cu Cu Cu Cu Cu Cu Cu Cu Cu Cu Cu Cu Cu Cu Cu Cu Cu Cu Cu Cu Cu Cu Cu Cu Cu Cu Cu Cu Cu Cu Cu Cu Cu Cu Cu Cu Cu Cu Cu Cu Cu Cu Cu Cu Cu Cu Cu Cu Cu Cu Cu Cu Cu Cu Cu Cu Cu Cu Cu Cu Cu Cu Cu Cu Cu Cu Cu Cu Cu Cu Cu Cu Cu Cu Cu Cu Cu Cu Cu Cu Cu Cu Cu Cu Cu Cu Cu Cu Cu Cu Cu Cu Cu Cu Cu Cu Cu Cu Cu Cu Cu Cu Cu Cu Cu Cu Cu Cu Cu Cu Cu Cu Cu Cu Cu Cu Cu Cu Cu Cu Cu Cu Cu Cu Cu Cu Cu Cu Cu Cu Cu Cu Cu Cu Cu Cu Cu Cu Cu Cu Cu Cu Cu Cu Cu Cu Cu Cu Cu Cu Cu Cu Cu Cu Cu Cu Cu Cu Cu Cu Cu Cu Cu Cu Cu Cu Cu Cu Cu Cu Cu Cu Cu Cu Cu Cu Cu Cu Cu Cu Cu Cu Cu Cu Cu Cu Cu Cu Cu Cu Cu Cu Cu Cu Cu Cu Cu Cu Cu Cu Cu Si", "lowest_form_A": [[-1.26, 10.34, 0.87], [-2.53, 6.25, 0.92], [-2.53, 9.82, 40.98], [-1.26, 11.95, 41.42], [-1.26, 8.12, 42.4], [1.26, 4.15, 0.87], [0.0, 0.06, 0.92], [0.0, 3.63, 40.98], [1.26, 5.76, 41.42], [1.26, 1.93, 42.4], [1.26, 10.34, 0.87], [0.0, 6.25, 0.92], [0.0, 9.82, 40.98], [1.26, 11.95, 41.42], [1.26, 8.12, 42.4], [3.79, 10.34, 0.87], [2.53, 6.25, 0.92], [2.53, 9.82, 40.98], [3.79, 11.95, 41.42], [3.79, 8.12, 42.4], [-2.53, 8.51, 2.03], [-1.26, 6.55, 2.96], [-2.52, 10.66, 3.26], [-1.26, 8.67, 4.22], [-2.52, 6.61, 5.04], [-1.26, 10.73, 5.58], [-2.52, 8.69, 6.41], [-1.26, 6.61, 7.17], [-2.52, 10.74, 7.83], [-1.26, 8.67, 8.6], [-2.52, 6.6, 9.34], [-1.26, 10.73, 10.04], [-2.52, 8.66, 10.8], [-1.26, 6.59, 11.52], [-2.52, 10.72, 12.24], [-1.26, 8.65, 12.99], [-2.52, 6.58, 13.72], [-1.26, 10.7, 14.43], [-2.52, 8.64, 15.2], [-1.25, 6.57, 15.9], [-2.53, 10.69, 16.61], [-1.26, 8.63, 17.42], [-2.51, 6.57, 18.07], [-1.26, 10.67, 18.76], [-2.53, 8.63, 19.74], [-1.23, 6.52, 20.24], [-1.27, 10.27, 21.15], [-1.24, 8.02, 22.29], [-2.54, 10.01, 23.3], [-1.29, 12.02, 24.16], [-2.53, 7.9, 24.59], [-1.28, 9.92, 25.5], [-2.56, 12.0, 26.24], [-1.27, 7.87, 26.9], [-2.54, 9.92, 27.67], [-1.28, 11.99, 28.4], [-2.54, 7.85, 29.1], [-1.27, 9.91, 29.86], [-2.54, 11.97, 30.58], [-1.27, 7.84, 31.3], [-2.54, 9.9, 32.04], [-1.27, 11.96, 32.77], [-2.53, 7.83, 33.49], [-1.27, 9.89, 34.24], [-2.53, 11.95, 34.96], [-1.27, 7.82, 35.67], [-2.53, 9.88, 36.45], [-1.26, 11.94, 37.14], [-2.53, 7.81, 37.85], [-1.26, 9.87, 38.68], [-2.53, 11.92, 39.3], [-1.26, 7.8, 40.01], [0.0, 2.32, 2.03], [1.27, 0.36, 2.96], [0.0, 4.46, 3.26], [1.27, 2.48, 4.22], [0.0, 0.41, 5.04], [1.27, 4.54, 5.58], [0.0, 2.49, 6.41], [1.27, 0.41, 7.17], [0.0, 4.54, 7.83], [1.27, 2.48, 8.6], [0.0, 0.41, 9.34], [1.27, 4.53, 10.04], [0.0, 2.47, 10.8], [1.27, 0.4, 11.53], [0.0, 4.52, 12.24], [1.27, 2.46, 12.99], [0.01, 0.39, 13.72], [1.27, 4.51, 14.43], [0.01, 2.44, 15.21], [1.27, 0.38, 15.9], [0.01, 4.5, 16.62], [1.27, 2.44, 17.44], [0.0, 0.38, 18.05], [1.27, 4.49, 18.79], [0.01, 2.47, 19.76], [1.26, 0.33, 20.15], [1.23, 4.21, 21.18], [1.26, 1.94, 22.18], [-0.03, 3.8, 23.29], [1.21, 5.86, 24.01], [-0.0, 1.71, 24.59], [1.25, 3.75, 25.46], [-0.0, 5.81, 26.21], [1.26, 1.68, 26.86], [-0.01, 3.73, 27.65], [1.25, 5.79, 28.4], [-0.01, 1.66, 29.08], [1.25, 3.72, 29.85], [-0.01, 5.78, 30.59], [1.26, 1.65, 31.29], [-0.0, 3.71, 32.04], [1.26, 5.77, 32.77], [-0.0, 1.64, 33.49], [1.26, 3.7, 34.24], [-0.0, 5.76, 34.96], [1.26, 1.63, 35.67], [-0.0, 3.69, 36.45], [1.26, 5.74, 37.14], [-0.0, 1.62, 37.85], [1.26, 3.68, 38.68], [-0.0, 5.73, 39.3], [1.26, 1.61, 40.01], [0.0, 8.51, 2.03], [1.27, 6.55, 2.96], [0.0, 10.66, 3.26], [1.27, 8.67, 4.22], [0.0, 6.6, 5.04], [1.27, 10.73, 5.59], [0.0, 8.69, 6.41], [1.27, 6.61, 7.17], [0.0, 10.74, 7.83], [1.27, 8.67, 8.6], [0.0, 6.6, 9.34], [1.27, 10.73, 10.04], [0.0, 8.66, 10.8], [1.27, 6.59, 11.52], [0.01, 10.72, 12.24], [1.27, 8.65, 12.99], [0.0, 6.58, 13.71], [1.27, 10.7, 14.43], [0.0, 8.64, 15.2], [1.26, 6.57, 15.9], [0.01, 10.7, 16.6], [1.26, 8.63, 17.42], [0.01, 6.57, 18.09], [1.26, 10.68, 18.77], [-0.01, 8.63, 19.71], [1.24, 6.53, 20.25], [1.26, 10.24, 21.17], [1.23, 7.97, 22.32], [-0.01, 12.18, 22.14], [0.0, 9.96, 23.33], [1.26, 12.01, 24.18], [-0.02, 7.9, 24.66], [1.26, 9.93, 25.51], [-0.02, 12.0, 26.26], [1.25, 7.87, 26.9], [-0.01, 9.92, 27.68], [1.26, 11.99, 28.4], [-0.01, 7.85, 29.11], [1.26, 9.91, 29.86], [-0.0, 11.98, 30.58], [1.26, 7.84, 31.3], [-0.0, 9.9, 32.04], [1.26, 11.96, 32.77], [-0.0, 7.83, 33.49], [1.26, 9.89, 34.24], [-0.0, 11.95, 34.96], [1.26, 7.82, 35.67], [-0.0, 9.88, 36.45], [1.26, 11.94, 37.14], [-0.0, 7.81, 37.85], [1.26, 9.87, 38.68], [0.0, 11.92, 39.3], [1.26, 7.8, 40.01], [2.53, 8.51, 2.03], [3.8, 6.55, 2.96], [2.53, 10.66, 3.26], [3.8, 8.67, 4.22], [2.53, 6.6, 5.04], [3.8, 10.73, 5.58], [2.53, 8.69, 6.41], [3.8, 6.61, 7.17], [2.53, 10.74, 7.83], [3.8, 8.67, 8.6], [2.53, 6.6, 9.34], [3.8, 10.73, 10.04], [2.53, 8.66, 10.8], [3.8, 6.59, 11.53], [2.54, 10.72, 12.24], [3.8, 8.65, 13.0], [2.53, 6.58, 13.71], [3.8, 10.7, 14.43], [2.53, 8.64, 15.2], [3.79, 6.58, 15.89], [2.54, 10.7, 16.62], [3.8, 8.63, 17.44], [2.52, 6.57, 18.06], [3.8, 10.69, 18.79], [2.53, 8.65, 19.7], [3.78, 6.53, 20.15], [3.8, 10.35, 21.18], [3.77, 8.1, 22.21], [2.48, 12.18, 22.13], [2.52, 9.99, 23.31], [3.82, 12.04, 24.06], [2.51, 7.91, 24.63], [3.78, 9.94, 25.47], [2.54, 12.0, 26.24], [3.78, 7.87, 26.86], [2.53, 9.92, 27.67], [3.79, 11.98, 28.4], [2.52, 7.85, 29.1], [3.79, 9.91, 29.85], [2.52, 11.97, 30.58], [3.79, 7.84, 31.29], [2.53, 9.9, 32.04], [3.79, 11.96, 32.77], [2.53, 7.83, 33.49], [3.79, 9.89, 34.24], [2.52, 11.95, 34.96], [3.79, 7.82, 35.67], [2.53, 9.88, 36.45], [3.79, 11.94, 37.14], [2.53, 7.81, 37.85], [3.79, 9.87, 38.68], [2.53, 11.92, 39.3], [3.79, 7.8, 40.01], [-2.48, 12.17, 22.11]], "top_of_the_easiest_route_A": [[-1.26, 10.34, 0.87], [-2.53, 6.25, 0.92], [-2.53, 9.82, 40.98], [-1.26, 11.95, 41.42], [-1.26, 8.12, 42.4], [1.26, 4.15, 0.87], [0.0, 0.06, 0.92], [0.0, 3.63, 40.98], [1.26, 5.76, 41.42], [1.26, 1.93, 42.4], [1.26, 10.34, 0.87], [0.0, 6.25, 0.92], [0.0, 9.82, 40.98], [1.26, 11.95, 41.42], [1.26, 8.12, 42.4], [3.79, 10.34, 0.87], [2.53, 6.25, 0.92], [2.53, 9.82, 40.98], [3.79, 11.95, 41.42], [3.79, 8.12, 42.4], [-2.52, 8.52, 2.03], [-1.26, 6.57, 2.96], [-2.52, 10.68, 3.25], [-1.25, 8.71, 4.22], [-2.51, 6.66, 5.04], [-1.25, 10.78, 5.57], [-2.51, 8.75, 6.41], [-1.25, 6.68, 7.17], [-2.51, 10.81, 7.82], [-1.24, 8.75, 8.6], [-2.5, 6.68, 9.33], [-1.24, 10.82, 10.03], [-2.5, 8.75, 10.78], [-1.24, 6.69, 11.52], [-2.5, 10.82, 12.22], [-1.24, 8.76, 12.99], [-2.49, 6.7, 13.71], [-1.22, 10.82, 14.4], [-2.5, 8.76, 15.22], [-1.23, 6.71, 15.89], [-2.47, 10.85, 16.55], [-1.28, 8.84, 17.5], [-2.5, 6.68, 18.05], [-2.85, 10.74, 18.92], [-2.54, 8.56, 19.84], [-1.26, 6.51, 20.14], [-1.3, 8.14, 22.15], [-2.58, 12.17, 22.09], [-2.58, 9.98, 23.25], [-1.32, 11.98, 24.18], [-2.58, 7.86, 24.54], [-1.32, 9.85, 25.47], [-2.57, 11.92, 26.27], [-1.3, 7.79, 26.84], [-2.57, 9.84, 27.66], [-1.3, 11.91, 28.41], [-2.56, 7.78, 29.08], [-1.3, 9.84, 29.85], [-2.56, 11.91, 30.58], [-1.29, 7.78, 31.28], [-2.55, 9.85, 32.04], [-1.29, 11.91, 32.77], [-2.55, 7.78, 33.48], [-1.28, 9.85, 34.24], [-2.55, 11.91, 34.95], [-1.28, 7.79, 35.67], [-2.54, 9.85, 36.44], [-1.27, 11.91, 37.14], [-2.54, 7.79, 37.85], [-1.27, 9.85, 38.67], [-2.53, 11.91, 39.3], [-1.27, 7.8, 40.01], [0.0, 2.33, 2.03], [1.27, 0.38, 2.96], [0.01, 4.49, 3.25], [1.28, 2.52, 4.22], [0.01, 0.46, 5.04], [1.28, 4.59, 5.57], [0.02, 2.55, 6.41], [1.28, 0.48, 7.17], [0.02, 4.61, 7.82], [1.29, 2.56, 8.6], [0.03, 0.49, 9.33], [1.29, 4.62, 10.03], [0.03, 2.56, 10.79], [1.3, 0.5, 11.52], [0.03, 4.63, 12.23], [1.3, 2.56, 12.99], [0.04, 0.51, 13.7], [1.3, 4.63, 14.4], [0.05, 2.57, 15.2], [1.3, 0.51, 15.89], [0.09, 4.64, 16.61], [1.29, 2.63, 17.52], [0.03, 0.48, 18.01], [-0.05, 2.4, 19.75], [1.23, 0.32, 20.15], [1.14, 4.14, 21.07], [1.19, 1.91, 22.19], [-0.04, 6.02, 22.15], [-0.06, 3.79, 23.28], [1.22, 5.77, 24.17], [-0.05, 1.67, 24.54], [1.22, 3.66, 25.46], [-0.04, 5.73, 26.26], [1.22, 1.6, 26.84], [-0.04, 3.64, 27.65], [1.23, 5.72, 28.41], [-0.03, 1.59, 29.08], [1.23, 3.65, 29.85], [-0.03, 5.72, 30.58], [1.24, 1.59, 31.29], [-0.03, 3.65, 32.04], [1.24, 5.72, 32.77], [-0.02, 1.59, 33.48], [1.25, 3.65, 34.24], [-0.02, 5.72, 34.95], [1.25, 1.59, 35.67], [-0.01, 3.66, 36.44], [1.25, 5.72, 37.14], [-0.01, 1.6, 37.85], [1.26, 3.66, 38.67], [-0.0, 5.71, 39.3], [1.26, 1.6, 40.01], [0.01, 8.52, 2.03], [1.27, 6.57, 2.96], [0.01, 10.68, 3.25], [1.28, 8.71, 4.22], [0.01, 6.66, 5.04], [1.28, 10.78, 5.57], [0.02, 8.75, 6.41], [1.28, 6.68, 7.17], [0.02, 10.81, 7.82], [1.29, 8.75, 8.6], [0.02, 6.68, 9.33], [1.29, 10.81, 10.03], [0.02, 8.75, 10.79], [1.29, 6.69, 11.51], [0.04, 10.82, 12.23], [1.29, 8.76, 12.99], [0.03, 6.7, 13.69], [1.3, 10.82, 14.43], [0.01, 8.77, 15.2], [1.29, 6.7, 15.84], [0.03, 10.82, 16.62], [1.25, 8.76, 17.38], [0.01, 6.7, 18.01], [1.37, 10.75, 18.74], [-0.03, 8.7, 19.7], [1.23, 6.54, 20.09], [1.18, 10.32, 21.12], [1.24, 8.1, 22.2], [-0.08, 12.18, 22.11], [-0.07, 9.98, 23.28], [1.2, 11.97, 24.17], [-0.05, 7.85, 24.54], [1.21, 9.85, 25.47], [-0.05, 11.92, 26.26], [1.22, 7.79, 26.84], [-0.04, 9.84, 27.66], [1.23, 11.91, 28.41], [-0.04, 7.78, 29.08], [1.23, 9.84, 29.85], [-0.03, 11.91, 30.58], [1.24, 7.78, 31.29], [-0.03, 9.85, 32.04], [1.24, 11.91, 32.77], [-0.02, 7.78, 33.48], [1.25, 9.85, 34.24], [-0.02, 11.91, 34.95], [1.25, 7.79, 35.67], [-0.01, 9.85, 36.44], [1.25, 11.91, 37.14], [-0.01, 7.79, 37.85], [1.26, 9.86, 38.67], [-0.0, 11.91, 39.3], [1.26, 7.8, 40.01], [2.53, 8.52, 2.03], [3.8, 6.57, 2.96], [2.54, 10.68, 3.25], [3.81, 8.71, 4.22], [2.54, 6.66, 5.04], [3.81, 10.78, 5.57], [2.55, 8.75, 6.41], [3.81, 6.68, 7.17], [2.55, 10.81, 7.82], [3.82, 8.75, 8.6], [2.55, 6.68, 9.33], [3.82, 10.82, 10.03], [2.56, 8.76, 10.79], [3.83, 6.69, 11.51], [2.56, 10.82, 12.24], [3.83, 8.76, 12.99], [2.56, 6.7, 13.68], [3.84, 10.82, 14.43], [2.56, 8.76, 15.18], [3.84, 6.7, 15.85], [2.6, 10.82, 16.61], [3.83, 8.74, 17.38], [2.54, 6.74, 17.96], [4.01, 10.72, 18.76], [2.52, 8.66, 19.68], [3.74, 6.38, 20.04], [3.69, 10.33, 21.12], [3.74, 8.11, 22.15], [2.48, 12.22, 22.15], [2.47, 9.98, 23.29], [3.74, 11.97, 24.19], [2.48, 7.86, 24.55], [3.75, 9.85, 25.47], [2.48, 11.92, 26.26], [3.75, 7.79, 26.84], [2.49, 9.84, 27.66], [3.75, 11.91, 28.4], [2.49, 7.78, 29.08], [3.76, 9.84, 29.84], [2.5, 11.91, 30.58], [3.76, 7.78, 31.29], [2.5, 9.85, 32.04], [3.77, 11.91, 32.76], [2.51, 7.78, 33.48], [3.77, 9.85, 34.24], [2.51, 11.91, 34.95], [3.78, 7.79, 35.67], [2.52, 9.85, 36.44], [3.78, 11.91, 37.14], [2.52, 7.79, 37.85], [3.79, 9.85, 38.67], [2.52, 11.91, 39.3], [3.79, 7.8, 40.01], [-1.35, 10.32, 21.02]]}, "notes_on_the_results": {"doubts": ["For Si as an interstitial, or on a site beside an interstitial Cu atom, at the boundary: at its highest point along [1-10] the two sides have sheared by 0.7 Å, which one defect couldn't do to a wide boundary, so that barrier may depend on the cell's width.", "For Si as an interstitial, or on a site beside an interstitial Cu atom, at the boundary: at its highest point along [11-1] the two sides have sheared by 0.4 Å, which one defect couldn't do to a wide boundary, so that barrier may depend on the cell's width."]}, "run_times": ["search for forms and paths on the learned potential PET-MAD, 19 runs (107 to 233 atoms): 2 to 3,763 s each on 8 vCPUs (AMD EPYC, Intel Xeon).", "search for forms and paths on the learned potential PET-MAD, 2 runs (231 to 233 atoms): 2,972 to 8,425 s each on 16 vCPUs (AMD EPYC).", "force constants on the learned potential PET-MAD, from which DFT's optimiser starts, 28 runs (231 to 233 atoms): 72 to 456 s each on 8 vCPUs (AMD EPYC, Intel Xeon).", "r²SCAN relaxations of forms, paths and saddles in the DFT code, 33 runs (231 to 233 atoms): 15 to 146 s each on one H100.", "r²SCAN single point, with a search for lower electronic states, in the DFT code, 30 runs (231 to 233 atoms): 107 to 143 s each on one H100.", "PBEsol stresses of the perfect crystal, for its lattice, in the DFT code (1 atoms): 4 s on 16 vCPUs (AMD EPYC).", "PBEsol single point, with a search for lower electronic states, in the DFT code, 13 runs (231 to 233 atoms): 43 to 54 s each on one H100.", "RPBE stresses of the perfect crystal, for its lattice, in the DFT code (1 atoms): 5 s on 16 vCPUs (AMD EPYC).", "RPBE single point, with a search for lower electronic states, in the DFT code, 13 runs (231 to 233 atoms): 45 to 51 s each on one H100.", "r²SCAN single point, with a search for lower electronic states, in the DFT code, 6 runs (107 to 232 atoms): 30 to 110 s each on one H200.", "PBEsol single point, with a search for lower electronic states, in the DFT code (232 atoms): 45 s on one H200.", "RPBE single point, with a search for lower electronic states, in the DFT code (232 atoms): 41 s on one H200.", "r²SCAN relaxations of forms, paths and saddles in the DFT code, 5 runs (107 to 108 atoms): 242 to 568 s each on 8 vCPUs (AMD EPYC, Intel Xeon).", "PBEsol single point, with a search for lower electronic states, in the DFT code, 5 runs (107 to 108 atoms): 311 to 605 s each on 8 vCPUs (AMD EPYC, Intel Xeon).", "RPBE single point, with a search for lower electronic states, in the DFT code, 5 runs (107 to 108 atoms): 339 to 707 s each on 8 vCPUs (AMD EPYC, Intel Xeon).", "r²SCAN single point, with a search for lower electronic states, in the DFT code (108 atoms): 371 s on 16 vCPUs (AMD EPYC)."]}